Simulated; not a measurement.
{"formula": "Nb5Ru10AlB4", "space_group": "P4/m", "property": "orbital make-up of the electronic states", "method": {"name": "r²SCAN, with Löwdin's projections of the states", "program": "our DFT code", "known_error": "In our tests on 61 crystals, our DFT code and VASP agreed within 0.05 eV on a centre and 1 point on a share nine times in ten, but another choice of orbitals often changes a share by 10 to 60% of itself, and typically moves a centre by 0.1 eV, or by 0.3 for an early metal's d and 0.7 for a metal's p."}, "notes": ["Our DFT code projects the states on free atoms' orbitals, made orthogonal by Löwdin's method, and our own script averages over energy, so counts and shares are approximate.", "A shell's centre is the mean energy of the middle 80% of its filled states, over all its element's atoms, and its marks are the means around their 10% and 90% points. Its count includes its share of the bonds, so a formally empty shell has one too.", "Energies are from the Fermi level, and states are counted down to −12 eV, or −17 for Nb 4d, Al 3p and B 2p. A shell may have gaps between its marks, so its centre is a mean and needn't be a level. Weight in a distant band can pull a mark far out, and the centre too.", "Densities of states are of both spins, and are converged to about 5%, except beside narrow peaks and in dips. Those at the Fermi level are averaged over about 0.1 eV, so beside a steep edge they take in its tail.", "The rest of the states lies in shells that aren't named, such as most elements' outer s, or in no orbital, as between the atoms. Most metals' empty p shells aren't projected on, so their neighbours' counts and shares take in part of that weight."], "values": {"filled_shells": {"Nb 4d": {"electrons_per_atom": 3.9, "centre_eV": -2.93, "lower_mark_eV": -5.4, "upper_mark_eV": -0.8}, "Ru 4d": {"electrons_per_atom": 7.2, "centre_eV": -3.04, "lower_mark_eV": -5.7, "upper_mark_eV": -1.0}, "Al 3p": {"electrons_per_atom": 2.2, "centre_eV": -3.43, "lower_mark_eV": -6.4, "upper_mark_eV": -1.1}, "B 2p": {"electrons_per_atom": 2.4, "centre_eV": -4.5, "lower_mark_eV": -6.4, "upper_mark_eV": -1.6}}, "states_at_the_fermi_level_per_eV_per_atom": 0.29, "mean_states_per_eV_per_atom_in_ranges_from_the_fermi_level": {"−1.5 to 0 eV": 0.73, "−0.3 to 0 eV": 0.34, "0 to 0.3 eV": 0.25, "0 to 1.5 eV": 0.56}, "shares_at_the_fermi_level_percent": {"Ru 4d": 47, "Nb 4d": 38, "B 2p": 5, "Al 3p": 1, "the rest": 10}, "states_at_the_fermi_level_per_eV_per_atom_of_its_element": {"Nb 4d": 0.44, "Ru 4d": 0.27, "Al 3p": 0.073, "B 2p": 0.067}}, "structure": {"cell": {"a": 9.315, "c": 2.999}, "sites": [["Nb", "1a", 0, 0, 0], ["Nb", "4j", 0.1803, 0.3264, 0], ["Ru", "2f", 0, 0.5, 0.5], ["Ru", "4k", 0.0718, 0.7809, 0.5], ["Ru", "4k", 0.2857, 0.5701, 0.5], ["Al", "1c", 0.5, 0.5, 0], ["B", "4j", 0.1287, 0.6171, 0]], "relaxed_in": "r²SCAN", "starting_structure": "a guess, made by putting other elements into another crystal's structure, and relaxing or resizing it with learned potentials"}, "ground_state": {"method": "r²SCAN", "program": "our DFT code", "energy_above_hull_meV_per_atom": 0, "magnetic_order": "none"}, "notes_on_the_results": {"notes": ["Within 1.5 eV of the Fermi level the density of states, per eV and atom and averaged over about 0.1 eV, is highest (1.17) at +1.20 eV. Within 1.5 eV of the Fermi level it is lowest (0.20) at +0.60 eV."]}, "run_times": {"this_property": ["Our DFT code, r²SCAN single point with density of states (20 atoms, 192 k-points, 1,078-point k-mesh for the density of states): 46 s on 16 vCPUs (AMD EPYC)."]}}